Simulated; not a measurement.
{"formula": "Ta3NiAl2N", "space_group": "Fd-3m", "property": "Bader charges", "method": {"name": "r²SCAN, with Bader's analysis of the density", "program": "our DFT code", "known_error": "In our tests on over 100 crystals, our DFT code's and VASP's mean charges of an element differed by 0.01 e in the median, and by about 0.3 e at most, in perchlorates, where our DFT code's match a calculation with all the electrons."}, "notes": ["A Bader charge is not an oxidation state: in a salt it's usually smaller, and in an alloy it also counts how the atoms share the space.", "Our own script averages the atoms' charges, and gives any maximum of the density on a bond between two like atoms of a non-metal or metalloid to those atoms.", "Electrons between the atoms, as in an electride, count as an atom's unless the density has a maximum there.", "The values leave out spin–orbit coupling."], "structure": {"origin_choice": 2, "cell": {"a": 11.498}, "sites": [["Ta", "48f", 0.4379, 0.125, 0.125], ["Ni", "16c", 0, 0, 0], ["Al", "32e", 0.2075, 0.2075, 0.2075], ["N", "16d", 0.5, 0.5, 0.5]], "relaxed_in": "r²SCAN", "starting_structure": "a guess, made by putting other elements into another crystal's structure, and relaxing or resizing it with learned potentials"}, "values": {"mean_charges_e": {"Ta": 0.8, "Ni": -2.42, "Al": 0.94, "N": -1.87}, "mean_basin_volumes_Å3": {"Ta": 15.5, "Ni": 20.2, "Al": 9.3, "N": 9.6}}, "ground_state": {"method": "r²SCAN", "program": "our DFT code", "energy_above_hull_meV_per_atom": 0, "magnetic_order": "none"}, "run_times": {"this_property": ["Our DFT code, r²SCAN single point with Bader charges (28 atoms, 6×6×6 k-mesh): 2.4 min on 4 vCPUs (Intel Xeon)."]}}